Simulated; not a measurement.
{"material": "R3m ZrCl₂(0001) on I4/mmm Sm₂O₂Te(101)", "family": "junctions of semiconductors and insulators", "design": {"substrate": "Sm2O2Te", "film": "ZrCl2", "fit": 1}, "method": "One abrupt interface between two stoichiometric slabs in vacuum, at 0 K, with the film strained to the substrate. Indices are on the axes of each space group's standard setting. Each crystal was relaxed beforehand in r²SCAN+rVV10 in VASP. The learned potential PET-MAD ranked its faces and endings, and with D3 chose the arrangement, and but for magnetic metals and some other magnets set the film's thinning and inner displacements and each slab's far face, which DFT holds as they are. r²SCAN+rVV10 in our DFT code (PAW, 480 eV, dipole correction) relaxed up to 6 Å on each side of the interface, and the same atoms of each slab alone, for up to three pairs of endings. The values are those of the pair with the highest work of separation less the cost of its two cuts, which is the potential's less what the bare slabs gain in DFT. Band edges are those of the unstrained bulk crystals in HSE06, plus any spin–orbit shift from r²SCAN in VASP, lined up by the atoms' potentials in each slab's middle, and followed to the interface along any field there.", "check_against_measurements": {"summary": "The valence offsets were compared with published measurements on 103 pairs, whatever face was measured, and the conduction offsets on 40, many of them derived from measured gaps. They were 0.91 and 0.93 eV off (root mean square). Half of the valence offsets were within 0.38 eV, but 19 missed by over 1 eV, and the worst by 3.9 eV. Sorted afterwards, those with a face that is said to be made neutral by a partly filled plane, or with a warning of a field, did no better than predicting no change, and those with a gap of over 6 eV were about 1.2 eV off. The work and the dipole are unchecked. About a fifth of the library was added after this comparison: most of its magnets, ordered alloys and semimetals, every crystal of over 24 atoms, and those with Pr, Nd or a noble gas.", "properties": {"valence offset": {"bar": "missed, with a mean error in a change of 0.92 eV, against a bar of 0.35 and 1.76 for predicting no change", "least_change_taken_as_resolved": "0.95 eV"}, "conduction offset": {"bar": "missed, with a mean error in a change of 0.70 eV, against a bar of 0.35 and 1.42 for predicting no change", "least_change_taken_as_resolved": "0.95 eV"}}}, "known_limit": "Where our DFT code holds a lanthanide's 4f shell in the core, it uses pslibrary's PAW files with an added f projector. That projector was set by agreement with VASP, so a repeat in VASP isn't wholly independent. Our DFT code often warns that a k-mesh, which is shifted off Γ, lacks the crystal's symmetry. For 107 bulk crystals with that warning, the HSE06 gaps were within 0.1 eV of VASP's. Its effect on the slabs is untested.", "warnings": ["The 4f electrons of Sm are held in the core, as for a trivalent atom, by pslibrary's PAW files with an added f projector that was set by agreement with VASP.", "Nothing tests how far the two crystals would react in time, or whether this interface could be grown. Other faces, endings or oxygen contents can give very different values."], "caution": "Some of these results are doubtful; see the notes after them.", "substrate": {"formula": "Sm2O2Te", "space_group": "I4/mmm", "lattice_lengths_A": [3.991, 3.991, 12.676], "face": "(101)", "cells_in_the_ending": 1, "outer_planes_before_relaxing": "Sm, O at 0.3 Å, Te at 1.3 Å, O at 2.2 Å", "on_the_relaxed_bare_face": "each element's outermost atom lies at a depth of 0.0 Å for Sm, 0.0 Å for O and 1.0 Å for Te", "hse06_gap_eV": 2.03, "r2scan_rvv10_gap_without_spin_orbit_coupling_eV": 1.81, "spin_orbit_coupling_included": true, "bare_ionisation_energy_eV": 3.17, "bare_electron_affinity_eV": 1.15}, "film": {"formula": "ZrCl2", "space_group": "R3m", "lattice_lengths_A": [3.389, 3.389, 19.423], "face": "(0001)", "cells_in_the_ending": 1, "outer_planes_before_relaxing": "Cl, Zr at 1.7 Å", "on_the_relaxed_bare_face": "each element's outermost atom lies at a depth of 0.0 Å for Cl and 1.7 Å for Zr", "note": "The lattice lengths are the unstrained crystal's, and the bare levels the strained film's.", "hse06_gap_eV": 1.37, "r2scan_rvv10_gap_without_spin_orbit_coupling_eV": 1.02, "spin_orbit_coupling_included": true, "bare_ionisation_energy_eV": 4.36, "bare_electron_affinity_eV": 2.99}, "fit": "8 cells of ZrCl₂(0001) on 3 of Sm₂O₂Te(101), with [4-510] along [1-3-1], in 79.6 Å² and 171 atoms; the film is strained by +2.0% and −2.0% in the plane and +0.2% along its normal", "values": {"valence_offset_eV": -0.76, "conduction_offset_eV": -1.41, "work_of_separation_J_per_m2": 0.35, "shortest_distance_across_A": 3.04, "interface_dipole_eV": 0.43, "alignment": "staggered (type II), with the lower conduction edge in ZrCl₂ and the higher valence edge in Sm₂O₂Te"}, "standard_errors": {}, "definitions": {"valence_offset_eV": "The film's valence edge less the substrate's.", "conduction_offset_eV": "The film's conduction edge less the substrate's.", "work_of_separation_J_per_m2": "The energy to part the interface into two relaxed slabs, with the film still strained.", "shortest_distance_across_A": "The shortest distance between an atom of the substrate and one of the film.", "interface_dipole_eV": "How far joining raises the film's levels against the substrate's, from where a common vacuum level puts them."}, "search": ["the learned potential PET-MAD, with D3's dispersion, relaxed 32 placings, and has a work of separation of 0.36 J/m² for this one", "Sm₂O₂Te ends, before relaxing and in one cell of its face, in Sm, O at 0.3 Å, Te at 1.3 Å, O at 2.2 Å", "ZrCl₂ ends, before relaxing and in one cell of its face, in Cl, Zr at 1.7 Å", "the potential has no spin, and was given Y in place of Sm"], "other_endings": [], "bonding": "shortest distance across 3.04 Å (Cl–O, the film's atom first); contacts within 1.17 times their covalent radii and 0.7 Å of both atoms' shortest: Cl–Sm 3.8 per nm² at 3.11–3.12 Å", "structure": {"cell_A": [[-5.987, -6.645, 0.0], [5.987, -6.645, 0.0], [0.0, 0.0, 56.0]], "symbols": "Sm O Te O Sm Sm O Te O Sm Sm O Te O Sm Sm O Te O Sm Sm O Te O Sm Sm O Te O Sm Sm O Te O Sm Sm O Te O Sm Sm O Te O Sm Sm O Te O Sm Sm O Te O Sm Sm O Te O Sm Sm O Te O Sm Sm O Te O Sm Sm O Te O Sm Cl Zr Cl Cl Zr Cl Cl Zr Cl Cl Zr Cl Cl Zr Cl Cl Zr Cl Cl Zr Cl Cl Zr Cl Cl Zr Cl Cl Zr Cl Cl Zr Cl Cl Zr Cl Cl Zr Cl Cl Zr Cl Cl Zr Cl Cl Zr Cl Cl Zr Cl Cl Zr Cl Cl Zr Cl Cl Zr Cl Cl Zr Cl Cl Zr Cl Cl Zr Cl Cl Zr Cl Cl Zr Cl Cl Zr Cl Cl Zr Cl Cl Zr Cl Cl Zr Cl Cl Zr Cl Cl Zr Cl Cl Zr Cl", "substrate_atoms": 75, "positions_from_the_learned_potential_A": [[-1.99, -6.23, 6.68], [0.0, -5.3, 6.7], [3.99, -8.59, 7.61], [-2.0, -5.5, 8.63], [-0.0, -4.48, 8.81], [-0.0, -0.51, 10.15], [0.0, -6.07, 10.42], [-2.0, -3.05, 11.3], [0.0, -0.03, 12.25], [-0.0, -5.59, 12.59], [0.0, -1.71, 13.81], [3.99, -7.27, 14.16], [-2.0, -4.25, 15.11], [0.0, -1.22, 16.06], [3.99, -6.78, 16.4], [0.0, -2.91, 17.62], [3.99, -8.47, 17.96], [-2.0, -5.45, 18.92], [-0.0, -2.43, 19.8], [3.99, -8.01, 20.09], [-0.01, -4.04, 21.43], [-2.0, -3.0, 21.6], [-2.02, -6.59, 22.53], [-0.0, -3.24, 23.51], [-1.99, -2.29, 23.59], [2.0, -6.23, 6.68], [3.99, -5.3, 6.7], [-4.0, -8.59, 7.61], [2.0, -5.5, 8.63], [3.99, -4.48, 8.81], [-2.0, -7.15, 10.15], [3.99, -6.07, 10.42], [2.0, -3.05, 11.3], [-2.0, -6.67, 12.25], [3.99, -5.59, 12.59], [-2.0, -8.35, 13.81], [-3.99, -7.27, 14.16], [2.0, -4.25, 15.11], [-2.0, -7.87, 16.06], [-3.99, -6.78, 16.4], [-2.0, -9.55, 17.62], [-3.99, -8.47, 17.96], [2.0, -5.45, 18.92], [-2.0, -9.09, 19.79], [-3.99, -8.01, 20.09], [-2.0, -10.68, 21.43], [1.99, -3.02, 21.58], [1.94, -6.58, 22.67], [-2.0, -9.85, 23.47], [1.98, -2.29, 23.57], [0.0, -12.87, 6.68], [-3.99, -5.3, 6.7], [-0.0, -8.59, 7.61], [-0.0, -12.14, 8.63], [-3.99, -4.48, 8.81], [2.0, -7.15, 10.15], [-3.99, -6.07, 10.42], [0.0, -9.69, 11.3], [2.0, -6.67, 12.25], [-3.99, -5.59, 12.59], [2.0, -8.35, 13.81], [0.0, -7.27, 14.16], [0.0, -10.89, 15.11], [2.0, -7.87, 16.06], [-0.0, -6.78, 16.4], [2.0, -9.55, 17.62], [0.0, -8.47, 17.96], [0.0, -12.09, 18.92], [2.0, -9.08, 19.8], [-0.0, -8.01, 20.09], [2.0, -10.68, 21.43], [0.0, -9.67, 21.58], [0.0, -13.22, 22.68], [2.0, -9.88, 23.5], [0.01, -8.94, 23.57], [-1.97, -10.06, 49.32], [-2.98, -8.4, 47.6], [-1.97, -10.06, 45.89], [-2.99, -8.4, 42.87], [1.98, -3.42, 41.16], [3.0, -5.08, 39.44], [2.0, -3.42, 36.38], [-2.01, -10.06, 34.67], [2.0, -3.42, 32.95], [-2.02, -10.05, 29.94], [-3.03, -8.38, 28.24], [-2.02, -10.04, 26.52], [1.03, -1.76, 49.32], [0.01, -0.1, 47.6], [1.03, -1.76, 45.89], [0.0, -0.1, 42.87], [-1.01, -1.76, 41.16], [0.01, -3.42, 39.44], [-1.0, -1.76, 36.38], [0.99, -1.76, 34.67], [-0.99, -1.76, 32.95], [0.97, -1.73, 29.93], [-0.04, -0.07, 28.21], [1.0, -1.73, 26.45], [1.03, -8.4, 49.32], [0.01, -6.74, 47.6], [1.03, -8.4, 45.89], [0.0, -6.74, 42.87], [-1.01, -8.4, 41.16], [0.01, -10.06, 39.44], [-1.0, -8.4, 36.38], [0.99, -8.4, 34.67], [-0.99, -8.4, 32.95], [0.98, -8.38, 29.94], [-0.04, -6.71, 28.22], [0.96, -8.38, 26.45], [-1.97, -6.74, 49.32], [-2.98, -5.08, 47.6], [-1.97, -6.74, 45.89], [-2.99, -5.08, 42.87], [-4.0, -6.74, 41.16], [-2.99, -8.4, 39.44], [-3.99, -6.74, 36.38], [-2.01, -6.74, 34.67], [-3.99, -6.74, 32.95], [-2.02, -6.71, 29.93], [-3.04, -5.05, 28.2], [-2.02, -6.73, 26.49], [1.03, -11.73, 49.32], [0.01, -10.06, 47.6], [1.03, -11.72, 45.89], [0.0, -10.06, 42.87], [-1.01, -11.73, 41.16], [0.01, -0.1, 39.44], [-1.0, -11.72, 36.38], [0.99, -11.73, 34.67], [-0.99, -11.72, 32.95], [0.98, -11.71, 29.94], [-0.03, -10.05, 28.23], [0.97, -11.7, 26.47], [1.03, -5.08, 49.32], [0.01, -3.42, 47.6], [1.03, -5.08, 45.89], [0.0, -3.42, 42.87], [-1.01, -5.08, 41.16], [0.01, -6.74, 39.44], [-1.0, -5.08, 36.38], [0.99, -5.08, 34.67], [-0.99, -5.08, 32.95], [0.98, -5.06, 29.93], [-0.03, -3.4, 28.2], [0.98, -5.06, 26.47], [-1.97, -3.42, 49.32], [3.01, -8.4, 47.6], [-1.97, -3.42, 45.89], [3.0, -8.4, 42.87], [1.98, -10.06, 41.16], [-2.99, -5.08, 39.44], [2.0, -10.06, 36.38], [-2.01, -3.42, 34.67], [2.0, -10.06, 32.95], [-2.01, -3.4, 29.92], [2.96, -8.38, 28.21], [-2.01, -3.4, 26.44], [4.02, -6.74, 49.32], [3.01, -5.08, 47.6], [4.02, -6.74, 45.89], [3.0, -5.08, 42.87], [1.98, -6.74, 41.16], [3.0, -8.4, 39.44], [2.0, -6.74, 36.38], [3.98, -6.74, 34.67], [2.0, -6.74, 32.95], [3.97, -6.73, 29.93], [2.95, -5.07, 28.22], [3.97, -6.72, 26.45]], "relaxed_positions_A": [[-1.99, -6.23, 6.68], [0.0, -5.3, 6.7], [3.99, -8.59, 7.61], [-2.0, -5.5, 8.63], [-0.0, -4.48, 8.81], [-0.0, -0.51, 10.15], [0.0, -6.07, 10.42], [-2.0, -3.05, 11.3], [0.0, -0.03, 12.25], [0.0, -5.59, 12.59], [0.0, -1.71, 13.81], [3.99, -7.27, 14.16], [-2.0, -4.25, 15.11], [0.0, -1.22, 16.06], [3.99, -6.78, 16.4], [0.0, -2.91, 17.62], [3.99, -8.47, 17.96], [-2.0, -5.45, 18.92], [-0.0, -2.42, 19.87], [3.99, -7.94, 20.16], [-0.01, -4.06, 21.54], [-2.0, -2.96, 21.74], [-1.99, -6.54, 22.72], [-0.0, -3.25, 23.71], [-2.0, -2.24, 23.78], [2.0, -6.23, 6.68], [3.99, -5.3, 6.7], [-4.0, -8.59, 7.61], [2.0, -5.5, 8.63], [3.99, -4.48, 8.81], [-2.0, -7.15, 10.15], [3.99, -6.07, 10.42], [2.0, -3.05, 11.3], [-2.0, -6.67, 12.25], [3.99, -5.59, 12.59], [-2.0, -8.35, 13.81], [-3.99, -7.27, 14.16], [2.0, -4.25, 15.11], [-2.0, -7.87, 16.06], [-3.99, -6.78, 16.4], [-2.0, -9.55, 17.62], [-3.99, -8.47, 17.96], [2.0, -5.45, 18.92], [-2.0, -9.07, 19.86], [-3.99, -7.94, 20.16], [-2.0, -10.71, 21.52], [1.99, -2.98, 21.72], [1.99, -6.54, 22.74], [-2.0, -9.9, 23.67], [2.0, -2.25, 23.76], [0.0, -12.87, 6.68], [-3.99, -5.3, 6.7], [-0.0, -8.59, 7.61], [0.0, -12.14, 8.63], [-3.99, -4.48, 8.81], [2.0, -7.15, 10.15], [-3.99, -6.07, 10.42], [0.0, -9.69, 11.3], [2.0, -6.67, 12.25], [-3.99, -5.59, 12.59], [2.0, -8.35, 13.81], [0.0, -7.27, 14.16], [0.0, -10.89, 15.11], [2.0, -7.87, 16.06], [0.0, -6.78, 16.4], [2.0, -9.55, 17.62], [0.0, -8.47, 17.96], [0.0, -12.09, 18.92], [2.0, -9.07, 19.87], [0.0, -7.94, 20.16], [2.0, -10.71, 21.54], [0.01, -9.62, 21.72], [0.0, -13.18, 22.75], [2.0, -9.9, 23.71], [-0.0, -8.89, 23.76], [-1.94, -10.05, 49.49], [-2.95, -8.39, 47.77], [-1.94, -10.05, 46.06], [-2.97, -8.39, 43.04], [2.01, -3.41, 41.32], [3.02, -5.07, 39.61], [2.02, -3.41, 36.55], [-1.98, -10.05, 34.83], [2.03, -3.41, 33.12], [-2.02, -10.07, 30.11], [-3.03, -8.39, 28.41], [-2.03, -10.06, 26.7], [1.05, -1.75, 49.49], [0.04, -0.09, 47.77], [1.05, -1.75, 46.06], [0.03, -0.08, 43.04], [-0.98, -1.75, 41.32], [0.03, -3.41, 39.61], [-0.97, -1.75, 36.55], [1.01, -1.75, 34.83], [-0.97, -1.75, 33.12], [0.97, -1.75, 30.1], [-0.04, -0.08, 28.38], [0.98, -1.75, 26.67], [1.05, -8.39, 49.49], [0.04, -6.73, 47.77], [1.05, -8.39, 46.06], [0.03, -6.73, 43.04], [-0.98, -8.39, 41.32], [0.03, -10.05, 39.61], [-0.97, -8.39, 36.55], [1.01, -8.39, 34.83], [-0.97, -8.39, 33.12], [0.98, -8.39, 30.1], [-0.05, -6.73, 28.39], [0.97, -8.39, 26.67], [-1.94, -6.73, 49.49], [-2.95, -5.07, 47.77], [-1.94, -6.73, 46.06], [-2.97, -5.07, 43.04], [-3.98, -6.73, 41.32], [-2.96, -8.39, 39.61], [-3.96, -6.73, 36.55], [-1.98, -6.73, 34.83], [-3.96, -6.73, 33.12], [-2.02, -6.73, 30.11], [-3.04, -5.08, 28.38], [-2.02, -6.74, 26.68], [1.05, -11.71, 49.49], [0.04, -10.05, 47.77], [1.05, -11.71, 46.06], [0.03, -10.05, 43.04], [-0.98, -11.71, 41.32], [0.03, -0.09, 39.61], [-0.97, -11.71, 36.55], [1.01, -11.71, 34.83], [-0.97, -11.71, 33.12], [0.98, -11.72, 30.1], [-0.04, -10.07, 28.4], [0.97, -11.72, 26.67], [1.05, -5.07, 49.49], [0.04, -3.41, 47.77], [1.05, -5.07, 46.06], [0.03, -3.41, 43.04], [-0.98, -5.07, 41.32], [0.03, -6.73, 39.61], [-0.97, -5.07, 36.55], [1.01, -5.07, 34.83], [-0.97, -5.07, 33.12], [0.98, -5.08, 30.1], [-0.03, -3.42, 28.39], [0.97, -5.07, 26.67], [-1.94, -3.41, 49.49], [3.03, -8.39, 47.77], [-1.94, -3.41, 46.06], [3.02, -8.39, 43.04], [2.01, -10.05, 41.32], [-2.96, -5.07, 39.61], [2.02, -10.05, 36.55], [-1.98, -3.41, 34.83], [2.03, -10.05, 33.12], [-2.02, -3.42, 30.09], [2.96, -8.4, 28.38], [-2.01, -3.42, 26.66], [4.05, -6.73, 49.49], [3.03, -5.07, 47.77], [4.05, -6.73, 46.06], [3.02, -5.07, 43.04], [2.01, -6.73, 41.32], [3.02, -8.39, 39.61], [2.02, -6.73, 36.55], [4.01, -6.73, 34.83], [2.03, -6.73, 33.12], [3.97, -6.74, 30.1], [2.95, -5.08, 28.39], [3.97, -6.74, 26.64]], "largest_force_eV_per_A": 0.016}, "notes_on_the_results": {"warnings": ["The slab of Sm₂O₂Te carries a field, by which its levels are put 0.23 eV higher at the interface than in its middle. The values are less sure for that.", "The joined cell has next to no gap in r²SCAN, so the offsets depend on how the states there are filled."]}, "run_times": ["structure search with the learned potential PET-MAD and D3 (171 atoms): 183 s on 16 vCPUs (AMD EPYC).", "r²SCAN+rVV10 potentials and edges of a bulk crystal in our DFT code, 2 runs (3 to 5 atoms): 5 to 14 s each on 16 vCPUs (AMD EPYC, Intel Xeon).", "HSE06 band edges of a bulk crystal in our DFT code (5 atoms): 119 s on 16 vCPUs (AMD EPYC).", "HSE06 band edges of a bulk crystal in our DFT code (3 atoms): 15 s on 16 vCPUs (Intel Xeon).", "r²SCAN+rVV10 relaxation of a slab in our DFT code, 3 runs (75 to 171 atoms): 100 to 1,158 s each on 16 vCPUs (Intel Xeon).", "r²SCAN+rVV10 single point of a slab in our DFT code (171 atoms): 336 s on 60 vCPUs (Intel Xeon).", "r²SCAN+rVV10 single point of a slab in our DFT code, 2 runs (75 to 96 atoms): 111 to 118 s each on 16 vCPUs (Intel Xeon)."]}